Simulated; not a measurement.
{"property": "local vibrational modes of a defect", "host": "monoclinic HfO₂", "formula": "HfO2", "defect": "Si on a site of Hf paired with an interstitial H", "symbol": "Si_Hf–H_i", "charge": "+1", "space_group_of_the_host": "P2_1/c", "series": ["Local modes of an interstitial H paired with another defect, in monoclinic HfO₂", "Local modes of Si_Hf–H_i in monoclinic HfO₂, by charge", "Local modes of Si_Hf–H_i(+1) across hosts"], "method": "Every value is calculated by DFT, and not measured, in the plane-wave PAW program VASP 6.6.1, and is in the meta-GGA r²SCAN unless it's under another method's name. The cell has 96 sites, on the lattice of r²SCAN in our DFT code, with one mean-value k-point, a cutoff of 500 eV and the PAW files H_GW, Hf_sv_GW, O_GW_new and Si. Its charge has a uniform background, and its forces no correction for that. Each run began with a rough one in PBEsol, from neutral atoms, whose mismatch in charge can set off a BRMIX warning there. The form and spin that it starts from were the lowest at this charge in HSE06, in a search of many sites, shapes and spins in our DFT code, on an earlier build, in which this charge is stable for some Fermi levels. That leaves out states whose carrier spreads into the host's bands. Such a search misses a lower form in about 4% of cases. r²SCAN relaxed that start, and moved each light atom (H#1 and Si#2) by ±0.02 Å along three axes. The other force constants began as the perfect supercell's in r²SCAN, with guessed springs for new bonds. Those that a local mode needs were then calculated, by further moves along it, until at least 95% of it lay along calculated moves. That analysis is by our own code. To compare methods, the screened hybrid HSE06 and the GGAs PBEsol and RPBE were each set to relax the defect in that cell, and to move it there along the highest of those modes, up to three (only the highest of a degenerate set), allowing for a small change in their shape. All keep that one lattice. Each method's own would change its values. A stretch's anharmonic levels solve Schrödinger's equation on r²SCAN's curve along that mode alone. That leaves out its coupling to bends, rotation and the neighbours' own motion, which matters most for H between two atoms or in a strong hydrogen bond. There is no dispersion term, spin–orbit coupling, temperature or zero-point expansion of the lattice.", "lab_check": "For modes of H, r²SCAN passed a check against 43 measured lines, mostly stretches, in Si, Ge, III–V and II–VI compounds and oxides. Taking the anharmonic fundamental where one is given, it was 3.3% off on average and 12% at worst, and its changes between defects in one host were 15% off, with the right sign in all 61 that were over 3%. Ten of those stretches have only a harmonic value, which was 5% too high on average. With the same anharmonic shifts, HSE06 was about 4% off (mostly too high), PBEsol 6% (mostly too low) and RPBE 3%. For modes of heavier atoms, r²SCAN passed a check against 45 measured lines in semiconductors, with none in an oxide. It found no mode for one. Its harmonic values of the rest were 2.0% off on average and 9% at worst, and its changes between defects in one host were 8% off, with the right sign in 269 of the 270 that were over 3%. HSE06 was about 2% off, and PBEsol and RPBE 3 to 4% too low. Over both H and heavier atoms, 45 isotope shifts were 4.6% off. Most of the measured lines were read in abstracts, reviews and tables, and no mode in a gap of the host's bands was among them.", "known_error": "In 95 defects in oxides, nitrides and other crystals with wide gaps, a cell of about twice this size changed local modes by 0.5% on average and 2.6% at most, but for one that relaxed otherwise. A 2×2×2 k-mesh changed those of about 120 defects by 0.2% on average and 3% at most. Harder PAW files at 950 eV changed 115 defects' modes by 0.5% on average and 7% at most. Moving every atom changed three defects' by at most 0.2%. A mode near a band's edge can count as local in one cell and not in another, and one can be missed if it's weakly localised, above all in a gap, or if it lies mostly on a displaced neighbour. Under 1,000 cm⁻¹ HSE06's values, which come from its forces, are now and then rough. ", "definitions": "A local mode here lies outside the perfect crystal's phonon bands (over 1% above their top, or in a gap and 2.5% clear of them), and has at least 30% of its kinetic energy on the light atoms and their neighbours. The defect's other atoms may have modes of their own, which are given apart, and only where they were calculated and lie over 2% above the bands. The point group is that of the atoms within about 3 Å of the defect, to 0.05 Å. Modes that it makes degenerate are given as one, at their mean, since the cell's shape and its k-points can split them, and can lower the point group too. Wavenumbers are harmonic unless they're called anharmonic, and are for each element's commonest isotope. Whether a mode shows in infrared absorption or Raman scattering isn't calculated. A light atom's force constants and own wavenumbers are with every other atom held, along its three principal axes, and aren't lines of a spectrum. Its quartiles are those of the wavenumbers among which its kinetic energy along that axis is shared once all atoms move. Inside the host's bands these are rough, since they rest mostly on the perfect crystal's force constants, and are no sharp lines. A small v is a vacancy.", "structure_in_r²SCAN": {"shape": "One H lies between the sites, with 1 O at 0.99 Å. One Si lies 0.84 Å from a 7-fold site of Hf, with 4 O at 1.63 to 1.69 Å. Those two atoms are 2.26 Å apart.", "point_group": "C1", "atoms_Å": {"H#1": "0.000 0.000 0.000", "Si#2": "0.365 1.816 1.298", "O#3": "-0.753 -0.237 -0.590", "O#4": "0.977 2.851 0.205", "O#5": "0.862 2.187 2.817", "O#6": "1.255 0.431 1.117", "O#7": "-1.234 2.267 1.631", "Hf#8": "0.298 -1.769 -1.830"}, "largest_force_left_eV/Å": 0.006}, "electrons_in_r²SCAN": {"net_spin_μB": 0, "least_gap_within_one_spin_at_the_k_point_eV": 4.77, "energies_of_other_net_spins_above_it_unrelaxed_eV": {"2 μB": 4.78}}, "top_of_the_host's_phonon_bands_in_r²SCAN": "820 cm⁻¹, from the force constants of a perfect cell of 144 sites. Those lack the long-range field of the longest longitudinal optical waves, which may lie higher, or in a gap. Without that field a gap among the optical bands can also close, and a mode in it then isn't listed.", "local_modes": [{"r²SCAN_wavenumber_cm⁻¹": 3278, "degeneracy": 1, "lies": "300% above the host's phonon bands", "motion": "It mainly stretches O#3–H#1.", "shares_of_its_kinetic_energy": {"H#1": 0.94, "O#3": 0.06}, "moves_for_a_longest_of_1": {"H#1": "0.75 0.28 0.60", "O#3": "-0.05 -0.02 -0.04"}, "changes_of_bonds_with_those_moves": {"H#1–O#3": 1.06, "H#1–Hf#8": 0.54}, "isotopes_in_r²SCAN": [{"change": "D in place of H at H#1", "wavenumber_cm⁻¹": 2390, "shift_cm⁻¹": -888.2, "ratio_of_H's_to_D's": 1.372}, {"change": "¹⁸O in place of ¹⁶O at O#3", "wavenumber_cm⁻¹": 3267, "shift_cm⁻¹": -11.0}], "anharmonic_in_r²SCAN": {"fundamental_cm⁻¹": "not given, as the stretch pulls on the neighbours too hard for one coordinate to describe it, which makes its harmonic value rough too", "change_in_O#3–H#1_in_Å_and_energy_in_eV": ["-0.265 2.927", "-0.132 0.479", "0.000 0.000", "0.132 0.230", "0.265 0.640", "0.397 0.995", "0.530 1.220", "0.662 1.351"]}, "by_method_cm⁻¹": {"r²SCAN": 3278, "HSE06": 3351, "PBEsol": 3039, "RPBE": 3174}, "methods'_range_as_%_of_their_mean": 9.7}, {"r²SCAN_wavenumber_cm⁻¹": 1093, "degeneracy": 1, "lies": "33% above the host's phonon bands", "motion": "H#1 moves across its bond to O#3: a bend, or wag.", "shares_of_its_kinetic_energy": {"H#1": 0.94, "O#3": 0.03}, "moves_for_a_longest_of_1": {"H#1": "-0.49 0.83 0.27"}, "changes_of_bonds_with_those_moves": {"H#1–Hf#8": 0.82}, "isotopes_in_r²SCAN": [{"change": "D in place of H at H#1", "no_value": "It then mixes with other modes, or no longer counts as local."}, {"change": "¹⁸O in place of ¹⁶O at O#3", "wavenumber_cm⁻¹": 1091, "shift_cm⁻¹": -1.8}], "by_method_cm⁻¹": {"r²SCAN": 1093, "HSE06": 1108, "PBEsol": 1091, "RPBE": 1085}, "methods'_range_as_%_of_their_mean": 2.1}, {"r²SCAN_wavenumber_cm⁻¹": 950, "degeneracy": 1, "lies": "16% above the host's phonon bands", "motion": "It mainly stretches O#4–Si#2.", "shares_of_its_kinetic_energy": {"O#4": 0.49, "Si#2": 0.34, "O#5": 0.09}, "moves_for_a_longest_of_1": {"H#1": "-0.37 -0.17 0.52", "Si#2": "-0.12 -0.26 0.57", "O#4": "0.36 0.64 -0.68", "O#5": "-0.14 -0.11 -0.40", "O#7": "0.05 -0.01 -0.01"}, "changes_of_bonds_with_those_moves": {"H#1–Hf#8": 0.3, "Si#2–O#4": 1.59, "Si#2–O#5": -0.86, "Si#2–O#7": -0.21}, "isotopes_in_r²SCAN": [{"change": "³⁰Si in place of ²⁸Si at Si#2", "wavenumber_cm⁻¹": 939, "shift_cm⁻¹": -10.8}, {"change": "¹⁸O in place of ¹⁶O at O#4", "wavenumber_cm⁻¹": 929, "shift_cm⁻¹": -21.4}], "by_method_cm⁻¹": {"r²SCAN": 950, "HSE06": 962, "PBEsol": 921, "RPBE": 918}, "methods'_range_as_%_of_their_mean": 4.6}, {"r²SCAN_wavenumber_cm⁻¹": 886, "degeneracy": 1, "lies": "8% above the host's phonon bands", "motion": "It mainly stretches O#5–Si#2.", "shares_of_its_kinetic_energy": {"O#5": 0.54, "Si#2": 0.18, "O#4": 0.18, "O#7": 0.04}, "moves_for_a_longest_of_1": {"H#1": "0.26 -0.49 -0.18", "Si#2": "-0.12 -0.31 -0.29", "O#4": "0.22 0.38 -0.36", "O#5": "0.31 0.28 0.91", "O#7": "-0.24 0.09 0.01"}, "changes_of_bonds_with_those_moves": {"H#1–Hf#8": -0.5, "Si#2–O#4": 0.62, "Si#2–O#5": 1.37, "Si#2–O#6": -0.22, "Si#2–O#7": 0.28}, "isotopes_in_r²SCAN": [{"change": "³⁰Si in place of ²⁸Si at Si#2", "wavenumber_cm⁻¹": 881, "shift_cm⁻¹": -5.0}, {"change": "¹⁸O in place of ¹⁶O at O#5", "wavenumber_cm⁻¹": 854, "shift_cm⁻¹": -31.3}]}, {"r²SCAN_wavenumber_cm⁻¹": 865, "degeneracy": 1, "lies": "5% above the host's phonon bands, but so near them that the longest longitudinal optical waves, which the cell lacks, may reach it", "motion": "It mainly stretches O#6–Si#2.", "shares_of_its_kinetic_energy": {"O#6": 0.41, "Si#2": 0.38, "O#7": 0.06, "O#5": 0.02}, "moves_for_a_longest_of_1": {"H#1": "0.41 -0.16 -0.40", "Si#2": "-0.52 0.50 0.07", "O#3": "-0.04 -0.03 -0.01", "O#4": "0.08 0.10 -0.10", "O#5": "0.09 0.03 0.22", "O#6": "0.47 -0.87 -0.16", "O#7": "0.35 -0.13 -0.03"}, "changes_of_bonds_with_those_moves": {"H#1–Hf#8": -0.44, "Si#2–O#5": 0.22, "Si#2–O#6": 1.7, "Si#2–O#7": -1.01}, "isotopes_in_r²SCAN": [{"change": "³⁰Si in place of ²⁸Si at Si#2", "wavenumber_cm⁻¹": 854, "shift_cm⁻¹": -11.1}, {"change": "¹⁸O in place of ¹⁶O at O#6", "wavenumber_cm⁻¹": 846, "shift_cm⁻¹": -18.4}]}, {"r²SCAN_wavenumber_cm⁻¹": 842, "degeneracy": 1, "lies": "3% above the host's phonon bands, but so near them that the longest longitudinal optical waves, which the cell lacks, may reach it", "motion": "H#1 moves across its bond to O#3: a bend, or wag.", "shares_of_its_kinetic_energy": {"H#1": 0.79, "O#3": 0.12}, "moves_for_a_longest_of_1": {"H#1": "-0.45 -0.49 0.75", "O#3": "0.02 0.04 -0.09"}, "changes_of_bonds_with_those_moves": {"H#1–Hf#8": 0.25}, "isotopes_in_r²SCAN": [{"change": "D in place of H at H#1", "no_value": "It then mixes with other modes, or no longer counts as local."}, {"change": "¹⁸O in place of ¹⁶O at O#3", "wavenumber_cm⁻¹": 837, "shift_cm⁻¹": -5.4}]}], "light_atoms_in_r²SCAN": [{"atom": "H#1", "neighbours_Å": {"O#3": 0.986, "Hf#8": 2.562}, "angle_between_them_°": 60, "nearest_N_O_or_F_that_it_faces": "O#6, at 1.73 Å from it and 2.72 Å from O#3, with an angle of 176° at the H", "principal_axes": [{"axis": "-0.75 -0.29 -0.60", "force_constant_eV/Å²": 37.4, "own_wavenumber_cm⁻¹": 3178, "quartiles_cm⁻¹": [3280, 3280, 3280]}, {"axis": "-0.52 0.81 0.27", "force_constant_eV/Å²": 4.23, "own_wavenumber_cm⁻¹": 1068, "quartiles_cm⁻¹": [1090, 1090, 1090]}, {"axis": "-0.41 -0.51 0.75", "force_constant_eV/Å²": 2.33, "own_wavenumber_cm⁻¹": 793, "quartiles_cm⁻¹": [840, 840, 840]}], "harmonic_zero_point_energy_saved_by_D_meV": 89}, {"atom": "Si#2", "neighbours_Å": {"O#4": 1.625, "O#5": 1.641, "O#6": 1.656, "O#7": 1.694}, "principal_axes": [{"axis": "-0.16 -0.15 0.98", "force_constant_eV/Å²": 45.6, "own_wavenumber_cm⁻¹": 666, "quartiles_cm⁻¹": [330, 530, 950]}, {"axis": "-0.62 0.79 0.02", "force_constant_eV/Å²": 43.4, "own_wavenumber_cm⁻¹": 649, "quartiles_cm⁻¹": [380, 610, 860]}, {"axis": "0.77 0.60 0.22", "force_constant_eV/Å²": 31.2, "own_wavenumber_cm⁻¹": 550, "quartiles_cm⁻¹": [250, 420, 730]}]}], "bonds_by_method_Å": {"H#1–O#3": {"r²SCAN": 0.986, "HSE06": 0.982, "PBEsol": 1.007, "RPBE": 0.993}, "H#1···O#6": {"r²SCAN": 1.735, "HSE06": 1.732, "PBEsol": 1.694, "RPBE": 1.703}, "mean from Si#2 to O#4, O#5 and O#6": {"r²SCAN": 1.641, "HSE06": 1.635, "PBEsol": 1.653, "RPBE": 1.655}}, "host_crystal": {"primitive_cell_Å": ["5.1136 0.0000 -0.0068", "0.0000 5.1816 0.0000", "-0.8647 0.0000 5.2237"], "supercell_matrices": {"96 sites": [[0, 0, -2], [2, 0, 1], [-1, -2, 0]]}}, "run_times": ["r²SCAN relaxation, force constants and local modes, in VASP, in the small cell (97 atoms): 4,347 s on 32 vCPUs (AMD EPYC).", "HSE06 relaxation and displacements, in VASP, in the small cell (97 atoms): 7,494 s on 32 vCPUs (AMD EPYC).", "PBEsol relaxation and displacements, in VASP, in the small cell (97 atoms): 945 s on 16 vCPUs (Intel Xeon).", "RPBE relaxation and displacements, in VASP, in the small cell (97 atoms): 1,509 s on 16 vCPUs (AMD EPYC).", "r²SCAN single point at another spin, in VASP, in the small cell (97 atoms): 192 s on 32 vCPUs (Intel Xeon)."]}